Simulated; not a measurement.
{"formula": "Y6BeBr10", "space_group": "P-1", "property": "Bader charges", "method": {"name": "r²SCAN+rVV10, with Bader's analysis of the density", "program": "our DFT code", "known_error": "In our tests on over 100 crystals, our DFT code's and VASP's mean charges of an element differed by 0.01 e in the median, and by about 0.3 e at most, in perchlorates, where our DFT code's match a calculation with all the electrons."}, "notes": ["Sites are numbered by element in the order of the structure's list, and are given only where an element's atoms differ by 0.05 e or more.", "A Bader charge is not an oxidation state: in a salt it's usually smaller, and in an alloy it also counts how the atoms share the space.", "Our own script averages the atoms' charges, and gives any maximum of the density on a bond between two like atoms of a non-metal or metalloid to those atoms.", "Electrons between the atoms, as in an electride, count as an atom's unless the density has a maximum there.", "The remaining notes are on the crystal's structure and ground state.", "Without a U, r²SCAN+rVV10 can turn an insulating oxide or halide with moments into a metal.", "r²SCAN+rVV10 can give a metal moments that are too large, or that the real one lacks, and can choose the wrong order."], "values": {"mean_charges_e": {"Y": 1.69, "Be": -2.33, "Br": -0.78}, "charges_of_unlike_sites_e": {"Br1": -0.79, "Br2": -0.77, "Br3": -0.78, "Br4": -0.73, "Br5": -0.83}, "mean_basin_volumes_Å3": {"Y": 16.9, "Be": 27.7, "Br": 37.0}}, "structure": {"cell": {"a": 7.033, "b": 8.92, "c": 8.951, "alpha": 108, "beta": 97.11, "gamma": 105.41}, "sites": [["Y", "2i", 0.0273, 0.6959, 0.9058], ["Y", "2i", 0.122, 0.0399, 0.7447], ["Y", "2i", 0.3746, 0.1375, 0.1776], ["Be", "1a", 0, 0, 0], ["Br", "2i", 0.0891, 0.3686, 0.8155], ["Br", "2i", 0.197, 0.7259, 0.6339], ["Br", "2i", 0.2734, 0.0882, 0.4635], ["Br", "2i", 0.3705, 0.4655, 0.275], ["Br", "2i", 0.4495, 0.8126, 0.0926]], "relaxed_in": "r²SCAN+rVV10", "starting_structure": "a guess, made by putting other elements into another crystal's structure, and relaxing or resizing it with learned potentials"}, "ground_state": {"method": "r²SCAN+rVV10", "program": "our DFT code", "energy_above_hull_meV_per_atom": 11, "magnetic_order": "ferromagnetic", "kind_of_order_is_decided_in_this_method": false}, "run_times": {"this_property": ["Our DFT code, r²SCAN+rVV10 single point with Bader charges (17 atoms, 200 k-points, spin-polarised): 77 s on 16 vCPUs (AMD EPYC)."]}}